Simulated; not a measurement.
{"series": "A film of wurtzite AlN (0001), 8 cation planes thick, at the polar bulk's lattice, between two like electrodes, polarised upwards, with one N vacancy in the layer of cation plane 4", "what_changes": "both electrodes", "about": "These values are gathered from the members' own records, and the series may have further members that aren't given here. A pair of members is compared in the methods that have both. The methods disagree on it if two put it in opposite orders, each by more than any stated margin, and it's otherwise too close to tell if one is within that margin. Signs are counted likewise. A percentage is null where the mean size is within the margin. Agreement between methods doesn't show that they're right.", "quantities": [{"quantity": "the energy to make the defect, in eV, against half of N₂", "methods_and_checks": ["Each is a shorted, periodic stack at 0 K, relaxed in r²SCAN+rVV10 in VASP from one domain, with interfaces that the learned potential PET-MAD proposed. The other methods are single points on that structure. The electrodes are strained onto the film, by amounts and in cells that can differ between members. An alloy is one ordered arrangement. A stack with an electrode of pure Fe, Co or Ni has collinear spin, and any other has no spin, even if it's magnetic. A defect can trade electrons with the electrodes, and a charged one is then a sheet of charge, which can cost more than a dilute one would. These energies have no measured values to be checked against. Faces of nearly the same energy can have very different barriers, and the search can miss a lower one. Between HfO₂, Hf₀.₅Zr₀.₅O₂ and ZrO₂ on one electrode, beyond the usual shift between those films, 30% of the barriers differed by over 0.25 eV (14% of their mean), and the worst by 2.5 eV, which can reverse the change on switching. So such a difference may come from the face that was found, and not from the film or electrode."], "members": [{"member": "Al(111)", "note": "There is one in 58 Å², and the emptied site is 6.9 Å above the bottom cation plane. Its cell has 58 Å², with an electrode strained by up to 3%. It has doubts on a distorted electrode.", "r²SCAN+rVV10": 6.02, "PBEsol": 5.3, "LDA": 5.81, "RPBE": 4.78}, {"member": "W(110)", "note": "There is one in 42 Å², and the emptied site is 6.9 Å above the bottom cation plane. Its cell has 42 Å², with an electrode strained by up to 2%.", "r²SCAN+rVV10": 6.03, "PBEsol": 5.42, "LDA": 5.9, "RPBE": 4.85}], "agreement": {"margin": 0.05, "all methods": {"on_each_member's_sign": {"agree": 2, "disagree": 0}, "on_each_pair's_order": {"agree": 0, "disagree": 0, "too_close_to_tell": 1}}, "PBEsol against r²SCAN+rVV10": {"on_each_member's_sign": {"agree": 2, "disagree": 0}, "on_each_pair's_order": {"agree": 0, "disagree": 0, "too_close_to_tell": 1}, "mean_difference": -0.665, "mean_absolute_difference_as_percent_of_the_mean_size": 11.0, "mean_absolute_difference_in_changes_between_members_as_percent_of_their_mean_size": null}, "LDA against r²SCAN+rVV10": {"on_each_member's_sign": {"agree": 2, "disagree": 0}, "on_each_pair's_order": {"agree": 0, "disagree": 0, "too_close_to_tell": 1}, "mean_difference": -0.17, "mean_absolute_difference_as_percent_of_the_mean_size": 2.8, "mean_absolute_difference_in_changes_between_members_as_percent_of_their_mean_size": null}, "RPBE against r²SCAN+rVV10": {"on_each_member's_sign": {"agree": 2, "disagree": 0}, "on_each_pair's_order": {"agree": 0, "disagree": 0, "too_close_to_tell": 1}, "mean_difference": -1.21, "mean_absolute_difference_as_percent_of_the_mean_size": 20.1, "mean_absolute_difference_in_changes_between_members_as_percent_of_their_mean_size": null}}}]}